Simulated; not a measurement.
{"film": "amorphous In–Ga oxide (In:Ga = 1:5)", "defect": "an added N₂ molecule", "series": "N₂ molecules in amorphous In–Ga oxide (In:Ga = 1:5), from site to site", "method": "Plane-wave PAW DFT in our DFT code, at the one k-point (¼, ¼, ¼) and at the film's own fixed lattice. r²SCAN found the structures, with the middle of a smooth cutoff at 330 eV in the searches and then at 540 eV. HSE06, DD-PBE0 and HISS are single points at those structures, at 510 eV. DD-PBE0 has 1/ε∞ = 0.298 of exact exchange, by the film's calculated ε∞, and HISS is a double range-separated hybrid. An even number of electrons was relaxed without spin, and then tested for a lower magnetic state in r²SCAN, but not in the hybrids. \"HSE06, relaxed\" is no single point, but has each structure converged again in HSE06. At each charge DFT relaxed starting structures about the site. Where a first round of those gave a form of the wanted sort, with an even number of electrons, a learned potential proposed more. The lowest form of that sort was taken, which needn't be the lowest in the cell. Where hops were searched, it then settled, step by step, into any lower minimum that it reaches with its charge kept, either over less than 0.2 eV or, if that minimum is no hop away, by a way no higher than its lowest hop. The film wasn't annealed about it. Only whole, neutral N₂ was searched. The first starts lay within about 3.5 Å of the chosen O, and were followed wherever they relaxed to. No dispersion correction was added, which would lower a molecule's energy in the film. Its turning and rattling are treated as harmonic vibrations, which is crude in a wide void. A formation energy counts from the free molecule at rest. The edges are from a 2×2×2 mesh through Γ. Electrons that spread over more than a quarter of the atoms are the band's, and give no value. Atoms' charges and spins, lengths and harmonic wavenumbers are r²SCAN's, the last with all but the defect's own atoms held. A free energy adds the ideal gases, those atoms' modes and an O₂'s spin states, less the chosen O's three modes for each O of the film that those atoms include or replace, and no other change in the film's vibrations or edges. To see whether the glass itself had relaxed, each of r²SCAN's forms was undone and relaxed, which can miss a gain. A form one hop away wasn't, and may include one. It's the end of a hop that was recorded, and others may end lower. In, Ga and Zn count as bonded to O, F or N within 2.65, 2.35 and 2.5 Å, and to Cl within 0.35 more. Two anions are bonded within 2.1 Å, or 2.3 with Cl. A metal's count of O leaves out an added O₂. Its bond to O is broken or made if it passes that length by 0.15 Å on both sides. Coordinates are in Å from the middle of the defect's anions, or from the O that has most of a lone hole, as are a form's distances to the chosen site and to other forms. The film's change leaves out any atom that is added or taken out, with its bonds.", "film's_making": "The film is modelled by 8 cubic, periodic and stoichiometric cells of 180 atoms, with no surface and no hydrogen of their own. A learned potential cooled each from a melt, at 10 K/ps from 1,900 to 700 K, at no pressure. r²SCAN relaxed the cells to zero pressure, though a cube keeps a shear stress of about 1 GPa, and aged them: it put a vacancy (neutral, and +2) or a proton at each O, or a hydride beside each metal atom, relaxed, undid that and relaxed again, and kept any form that was over 0.04 eV lower with no O–O or metal–metal bond. A wider search can still find lower ones. A sputtered or ALD film isn't made so, and its structure may differ.", "known_errors": "At 30 sites of ten such defects in three compositions, r²SCAN's search was repeated with up to twice the starts and other random shakes. Of their 55 forms, 51 kept their energy within 0.05 eV. The other four differed by 0.3 to 0.5 eV (20 to 35% of r²SCAN's mean gap), two each way, so a search can miss a lower form. In cells four times as large, relaxed again in r²SCAN at the lower cutoff and with no new search, 55 formation energies moved by 0.13 eV, and 39 levels by 0.12 (root mean squares; both about 9% of that gap). Those of charged added O, of two holes and of two trapped electrons moved by up to 0.5. At the same structures, 16 r²SCAN levels differed in VASP by 0.04 eV, and 47 formation energies by 0.08 (root mean squares; 3 and 6% of that gap).", "lab_check": "No energy or level of this defect in an amorphous film was compared with a measurement, so those and their trends with composition are unchecked.", "cell": {"atoms": "In12 Ga60 O108", "side_Å": 12.97, "film's_density_g/cm³": 5.5}, "site": "cell 1, site 157, an O that was chosen beside its cell's widest void", "cell's_gap_eV": {"r²SCAN": 2.09, "HSE06": 3.2, "DD-PBE0": 4.38, "HISS": 4.18, "HSE06, relaxed": 3.23}, "charges": [{"charge": "0", "starting_structures": "27", "it_is": "an N₂ molecule", "bonds": ["N–N at 1.096 Å"], "its_anions": [{"atom": "N", "its_metals_(and_how_many_O_each_has)": "none", "Bader_charge_e": -0.03}, {"atom": "N", "its_metals_(and_how_many_O_each_has)": "none", "Bader_charge_e": -0.06}], "from_the_chosen_site_Å": 2.25, "film's_change": {"furthest_move": "O by 0.40 Å"}, "its_own_atoms'_wavenumbers_cm⁻¹": [2366, 276, 269, 237, 174, 106], "formation_energy_eV": {"r²SCAN": 1.16, "HSE06": 1.57, "DD-PBE0": 1.53, "HISS": 1.45, "HSE06, relaxed": 1.57}, "to_add_for_a_free_energy_eV": {"against": "1 bar of N₂", "100 °C": 0.61}}], "note_on_the_runs": "A run of rough relaxations has up to four, with the time of all and the steps of the longest.", "run_times": ["rough r²SCAN relaxations of a search, in our DFT code, 8 runs (180 to 182 atoms): 76 to 1,376 s each on 4 vCPUs (AMD EPYC, Intel Xeon).", "relaxations with a learned potential, and not DFT (182 atoms): 8 s on one shared H100.", "r²SCAN relaxation and single point, in our DFT code (182 atoms): 654 s on 8 vCPUs (Intel Xeon).", "single points in HSE06, DD-PBE0, HISS, with the search for lower states, in our DFT code (182 atoms): 101 s on one H100.", "HSE06 relaxation and single point, in our DFT code (182 atoms): 40 s on one H100.", "r²SCAN force constants by finite differences, in our DFT code, 2 runs (180 to 182 atoms): 423 to 510 s each on 8 vCPUs (AMD EPYC, Intel Xeon).", "the molecule N₂ in each method, with its modes, in our DFT code (2 atoms): 297 s on 8 vCPUs (AMD EPYC).", "rough r²SCAN relaxations of a search, in our DFT code (180 atoms): 7 s on one H200.", "r²SCAN relaxation and single point, in our DFT code (180 atoms): 11 s on one H200.", "single points in HSE06, DD-PBE0, HISS, with the search for lower states, in our DFT code (180 atoms): 41 s on one H200.", "HSE06 relaxation and single point, in our DFT code (180 atoms): 24 s on one H200.", "single points in r²SCAN, HSE06, DD-PBE0, HISS, with the search for lower states, in our DFT code (180 atoms): 135 s on one H200.", "single points in HSE06, with the search for lower states, in our DFT code (180 atoms): 35 s on one H200."]}